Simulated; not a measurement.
{"property": "nucleation of a metal on a surface: a small cluster, flat against heaped", "metal": "Pd", "atoms": 4, "substrate": "bare rutile TiO₂(110)", "series": ["Pd clusters on bare rutile TiO₂(110), by the number of atoms", "Clusters of 4 atoms on bare rutile TiO₂(110), by the metal", "Clusters of 4 Pd atoms, by the substrate"], "slab": "The slab was cut from the bulk crystal, with 3 trilayers, of which the lowest is held. Its back has split water, which stands in for the crystal below. Its cell has 126 atoms. Binding on this face swings with the number of layers. The slab's highest filled level lies in its lower half, about 0.3 eV inside the upper half's gap.", "method": "Plane-wave PAW DFT, with a dipole correction, a 2×2 k-mesh and 0.03 eV of Gaussian smearing, from which the energies are extrapolated to none. r²SCAN+rVV10 (cutoff 570 eV) chose the structures. PBEsol (510 eV) and rev-vdW-DF2 (510 eV) relaxed those again wherever they give a value, with no wider search. All are on r²SCAN+rVV10's lattice. HSE06+D3(BJ) (510 eV) gives single points on r²SCAN+rVV10's structures. In the DFT code each final energy had a search for lower electronic states with collinear spins, which doesn't try every magnetic order. There is no spin–orbit, zero-point or thermal term, and no vibrations were calculated. The free atom is in each method's lowest state, which needn't be the real atom's.", "search": "The learned potentials PET-MAD-S v1.6.0 and PET-OMat-S v1.0.0 (with D3) and a third one relaxed 450 random, grown and altered starts, and any that split or came within 4.3 Å of its periodic image was dropped. r²SCAN+rVV10 at 450 eV on a 1×1 k-mesh shifted off Γ began to relax 18 of their low structures, and went on with 8, of which 3 had the full settings. A potential also chose some of the relaxations' steps, but every structure here ends on DFT's own forces (at most 0.06 eV/Å, or 0.08 in the other relaxed methods).", "definitions": "A cluster is heaped if an atom sits on top of others, or stands over 1.2 Å above one and clearly further from the slab, so an upright one counts. Any other is called flat, and can be tilted, puckered or even three-dimensional. Either may be a saddle. One under which a bond of the slab has parted counts apart, as reacted. Reactions, alloying and defects weren't searched for. But for their difference, the energies are of the lower of flat and heaped, and a positive binding is a gain.", "known_errors": "This method missed our own marks against measurements. In r²SCAN+rVV10, dimers' binding on metals had a median error of 47% (0.09 eV; always guessing the measured median gives 34%), too strong in 6 of 14, with the right sign in 10 of 11 changes over 0.1 eV. Lone atoms' binding, nearly all on metals, had a median error of 26% (0.53 eV; always guessing the measured median gives 15%), too strong in 21 of 26, with the right sign in 48 of 62 changes over 0.1 eV. Whether the flat cluster of six is the lower gave the observed wetting in 50 of 59 pairs, and wrongly said 'wets' in 9 and 'does not wet' in 0, while guessing that metals alone are wetted gets 50. No nitride, silica or passivated face was among these. A search of twice the effort from another seed, on 25 random pairs of this sort, ended over 0.1 eV lower for 8 of 129 structures and as much higher for 1 (by at most 1.2 eV, or 11% of that one's binding against free atoms). It found 6 forms that the first hadn't, and missed 3. With a denser mesh (and a metal one layer thicker) or a wider sheet, the binding per atom of 12 clusters of four against free atoms moved by at most 0.09 eV (2%). Heaped less flat moved by at most 0.11 eV (10% of its mean size), but for one case whose new search missed the lowest heap, by 2.0 eV.", "doubts": ["Bulk Pd is magnetic in r²SCAN+rVV10, which the real metal isn't."], "energies_eV": {"heaped less flat, for the whole cluster (positive if flat is lower)": {"r²SCAN+rVV10": 0.06, "PBEsol": 0.08, "rev-vdW-DF2": 0.08, "HSE06+D3(BJ)": -0.15}, "binding per atom, against lone adatoms": {"r²SCAN+rVV10": 0.85, "PBEsol": 0.95, "rev-vdW-DF2": 0.83, "HSE06+D3(BJ)": 0.61}, "binding of the last atom, against a lone adatom": {"r²SCAN+rVV10": 1.42, "PBEsol": 1.73, "rev-vdW-DF2": 1.54}, "energy per atom over the bulk metal": {"r²SCAN+rVV10": 1.58, "PBEsol": 1.64, "rev-vdW-DF2": 1.52}, "binding per atom, against free atoms": {"r²SCAN+rVV10": 2.86, "PBEsol": 2.81, "rev-vdW-DF2": 2.51, "HSE06+D3(BJ)": 2.22}, "binding against two clusters, of 2 and 2 atoms": {"r²SCAN+rVV10": 1.95, "PBEsol": 2.09, "rev-vdW-DF2": 1.93, "HSE06+D3(BJ)": 1.52}}, "agreement_on_the_sign": {"heaped less flat, for the whole cluster (positive if flat is lower)": "the methods disagree", "binding per atom, against lone adatoms": "all 4 methods agree"}, "structures_in_r²SCAN+rVV10": {"surface_cell_ang": [[10.97, 0.0], [3.31, 10.46]], "flat": {"shape": "planar", "raised_atoms": 0, "distances_between_neighbours_ang": [2.48, 2.48, 2.48, 2.48], "each_atom's_nearest_in_the_slab_ang": ["O 2.18", "O 2.18", "O 2.18", "O 2.18"], "heights_over_the_clean_slab's_highest_atom_but_H_ang": [1.05, 1.05, 1.05, 1.05], "largest_move_of_a_slab_atom_but_H_ang": 0.37, "bader_charge_e": 0.53, "atoms'_Hirshfeld_moments_muB": [0.0, 0.0, 0.0, 0.0], "moment_of_the_cell_muB": 0.0, "highest_filled_and_lowest_empty_level_on_the_mesh_from_the_vacuum_eV": [-5.69, -4.92], "binding_within_the_cluster_lifted_off_and_frozen_eV": 6.63, "binding_of_that_frozen_cluster_to_the_slab_eV": 4.8, "distance_to_its_periodic_image_ang": 7.5, "atoms_from_its_middle_ang": ["Pd 0.27 1.73 0.00", "Pd -1.73 0.27 0.00", "Pd 1.73 -0.27 0.00", "Pd -0.27 -1.73 0.00"], "nearest_slab_atoms_ang": ["O -3.03 1.67 -1.05", "O -0.68 3.39 -1.05", "O 3.03 -1.67 -1.05", "O 0.68 -3.39 -1.06", "Ti 1.18 0.85 -2.28", "Ti -1.17 -0.86 -2.28", "O -0.74 1.02 -2.52", "O 0.75 -1.02 -2.52", "O 1.70 2.77 -2.19", "O -3.16 -0.78 -2.19", "O -1.70 -2.78 -2.20", "O 3.16 0.78 -2.20", "Ti -1.92 2.63 -2.24", "Ti 1.93 -2.63 -2.24"]}, "heaped": {"shape": "three-dimensional", "raised_atoms": 1, "distances_between_neighbours_ang": [2.48, 2.53, 2.6, 2.6, 2.68, 2.68], "each_atom's_nearest_in_the_slab_ang": ["O 2.17", "O 2.13", "Ti 4.54", "O 2.16"], "heights_over_the_clean_slab's_highest_atom_but_H_ang": [1.18, 0.73, 3.01, 1.17], "largest_move_of_a_slab_atom_but_H_ang": 0.34, "bader_charge_e": 0.39, "atoms'_Hirshfeld_moments_muB": [0.5, 0.4, 0.5, 0.5], "moment_of_the_cell_muB": 2.0, "highest_filled_and_lowest_empty_level_on_the_mesh_from_the_vacuum_eV": [-4.99, -4.4], "binding_within_the_cluster_lifted_off_and_frozen_eV": 7.51, "binding_of_that_frozen_cluster_to_the_slab_eV": 3.85, "distance_to_its_periodic_image_ang": 8.7, "atoms_from_its_middle_ang": ["Pd 1.56 0.01 -0.35", "Pd -0.83 1.13 -0.79", "Pd -0.25 0.34 1.49", "Pd -0.48 -1.48 -0.35"], "nearest_slab_atoms_ang": ["O -1.00 1.37 -2.90", "O 0.40 -3.05 -1.56", "O 2.79 -1.30 -1.56", "Ti -1.41 -0.58 -2.81", "Ti 0.98 1.17 -2.81", "O -3.28 2.05 -1.55", "O -0.96 3.75 -1.55", "O 0.51 -0.69 -2.98", "O -1.94 -2.44 -2.73", "O 2.92 1.12 -2.73", "Ti -2.19 2.99 -2.70", "Ti 1.69 -2.30 -2.71"]}}, "states_in_HSE06+D3(BJ)": {"flat": {"moment_of_the_cell_muB": 0.0, "highest_filled_and_lowest_empty_level_on_the_mesh_from_the_vacuum_eV": [-6.0, -4.36]}, "heaped": {"moment_of_the_cell_muB": 2.0, "highest_filled_and_lowest_empty_level_on_the_mesh_from_the_vacuum_eV": [-5.54, -4.01]}, "clean slab": {"band_edges_from_the_vacuum_on_a_2x2_mesh_through_Gamma_eV": [-8.27, -4.88]}, "D3's_part_of_heaped_less_flat_which_can_jump_with_coordination_eV": 0.25}, "lone_adatom": {"binding_against_the_free_atom_eV": {"r²SCAN+rVV10": 2.0, "PBEsol": 1.86, "rev-vdW-DF2": 1.67, "HSE06+D3(BJ)": 1.61}, "in_r²SCAN+rVV10": {"each_atom's_nearest_in_the_slab_ang": ["O 2.21, Ti 2.38"], "heights_over_the_clean_slab's_highest_atom_but_H_ang": [0.85], "largest_move_of_a_slab_atom_but_H_ang": 0.19, "bader_charge_e": 0.28, "atoms'_Hirshfeld_moments_muB": [0.0], "moment_of_the_cell_muB": 0.0, "highest_filled_and_lowest_empty_level_on_the_mesh_from_the_vacuum_eV": [-5.93, -4.66]}}, "free_atom's_unpaired_electrons": {"r²SCAN+rVV10": 0.0, "PBEsol": 0.0, "rev-vdW-DF2": 0.0, "HSE06+D3(BJ)": 0.0}, "bulk_metal_cohesive_energy_eV": {"r²SCAN+rVV10": 4.44, "PBEsol": 4.44, "rev-vdW-DF2": 4.02}, "clean_slab_in_r²SCAN+rVV10": {"band_edges_from_the_vacuum_on_a_2x2_mesh_through_Gamma_eV": [-7.53, -5.3]}, "other_runs": "Those of the lone adatom, the clean slab and the other references are in this pair's record of two atoms, and each smaller cluster's in its own.", "run_times": ["relaxations with a learned potential, and not DFT, 5 runs (130 atoms): 2 to 33 s each on one shared H100.", "search for a cluster's structures on the learned potential PET-MAD-S v1.6.0 (130 atoms): 1,199 s on 8 vCPUs (AMD EPYC).", "search for a cluster's structures on the learned potential PET-OMat-S v1.0.0 (130 atoms): 876 s on 8 vCPUs (AMD EPYC).", "r²SCAN+rVV10 points of a first look at a cluster, in the DFT code, 8 runs (130 atoms): 11 to 14 s each on one H100.", "r²SCAN+rVV10 points of a first look at a cluster (first steps chosen on PET-MAD-S v1.6.0, corrected to them), in the DFT code, 4 runs (130 atoms): 25 to 71 s each on one H100.", "r²SCAN+rVV10 points of a first look at a cluster (first steps chosen on PET-OMat-S v1.0.0, corrected to them), in the DFT code, 6 runs (130 atoms): 21 to 29 s each on one H100.", "r²SCAN+rVV10 points that relax a cluster (first steps chosen on PET-OMat-S v1.0.0, corrected to them), in the DFT code, 4 runs (130 atoms): 24 to 40 s each on one H100.", "r²SCAN+rVV10 points that relax a cluster (first steps chosen on PET-MAD-S v1.6.0, corrected to them), in the DFT code, 3 runs (130 atoms): 17 to 44 s each on one H100.", "r²SCAN+rVV10 points that relax a cluster, in the DFT code (130 atoms): 22 s on one H100.", "r²SCAN+rVV10 points that relax a cluster, with the search for lower states (first steps chosen on PET-OMat-S v1.0.0, corrected to them), in the DFT code, 2 runs (130 atoms): 42 to 96 s each on one H100.", "r²SCAN+rVV10 points that relax a cluster, with the search for lower states (first steps chosen on PET-MAD-S v1.6.0, corrected to them), in the DFT code (130 atoms): 65 s on one H100.", "PBEsol points that relax a cluster, with the search for lower states (first steps chosen on PET-OMat-S v1.0.0, corrected to them), in the DFT code (130 atoms): 28 s on one H100.", "rev-vdW-DF2 points that relax a cluster, with the search for lower states (first steps chosen on PET-OMat-S v1.0.0, corrected to them), in the DFT code (130 atoms): 41 s on one H100.", "HSE06+D3(BJ) single point of a cluster on its slab, with the search for lower states, in the DFT code, 2 runs (130 atoms): 147 to 231 s each on one H100.", "r²SCAN+rVV10 single points of a cluster lifted off its slab, with the search for lower states, in the DFT code, 2 runs (4 atoms): 11 to 21 s each on one H100.", "PBEsol points that relax a cluster, with the search for lower states (first steps chosen on PET-MAD-S v1.6.0, corrected to them), in the DFT code (130 atoms): 39 s on one H100.", "rev-vdW-DF2 points that relax a cluster, with the search for lower states (first steps chosen on PET-MAD-S v1.6.0, corrected to them), in the DFT code (130 atoms): 44 s on one H100."]}